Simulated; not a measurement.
{"formula": "Eu2SeAt2", "space_group": "R-3m", "property": "magnetic ground state among collinear orders", "method": {"name": "r²SCAN+rVV10", "program": "dft", "known_error": "On compounds whose moments are Eu's in our tests, it told rightly whether a magnet has a net moment or is an antiferromagnet in 40 of 65, gave a net moment to 25 of the 51 antiferromagnets, and gave moments to all 6 that have no magnetic order."}, "notes": ["The moments are spins alone, and a site's is that within a sphere whose radius is about 0.4 of its atom's shortest bond.", "The values with spin–orbit coupling rest on a further run, with no atom moved and the spins started along c. All the others leave it out.", "Nearly all the compounds of At from which the hull is built are copies of like elements' compounds, so a missing competing phase is likelier than usual.", "r²SCAN can make the volume of a compound of divalent Eu 5% too small. Spin–orbit coupling, left out unless a result names it, is strong in At. In our r²SCAN tests it raised four astatides' formation energies by 0.2 eV per At atom, lowered KAtF₄'s by as much, and narrowed the astatides' gaps by up to 0.9 eV.", "r²SCAN puts europium's filled 4f states too high, so the real gap may be much wider than r²SCAN's.", "With spin–orbit coupling a gap in r²SCAN+rVV10 is usually too narrow, so it needn't be nearer the real one than the gap without."], "caution": "Some of these results are doubtful; see the notes after them.", "values": {"magnetic_order": "ferromagnetic", "kind_of_order_is_decided_in_this_method": false, "net_moment_μB_per_formula_unit": 14.0, "magnetisation_T": 0.86, "site_moments_μB": {"Eu": 6.88, "Se": -0.07, "At": -0.04}, "with_spin_orbit": {"sizes_of_spin_moments_μB": {"Eu": 6.85}, "net_spin_moment_μB_per_formula_unit": 13.97}, "without_it_on_the_same_k_points": {"sizes_of_spin_moments_μB": {"Eu": 6.88}, "net_spin_moment_μB_per_formula_unit": 14.0}, "list_of_orders": [{"order": "spins opposed in none of the Eu–Eu pairs at 4.26 Å, none at 6.18 Å and all at 7.52 Å", "energy_meV_per_magnetic_atom": -0.1}, {"order": "parallel spins", "energy_meV_per_magnetic_atom": 0}, {"order": "spins opposed in 1/6 of the Eu–Eu pairs at 4.26 Å, half at 6.18 Å and half at 7.52 Å", "energy_meV_per_magnetic_atom": 7.0}, {"order": "spins opposed in all of the Eu–Eu pairs at 4.26 Å, all at 6.18 Å and all at 7.52 Å", "energy_meV_per_magnetic_atom": 10.6}]}, "structure": {"cell": {"a": 4.477, "c": 32.732}, "sites": [["Eu", "6c", 0, 0, 0.3851], ["Se", "3a", 0, 0, 0], ["At", "6c", 0, 0, 0.2191]], "relaxed_in": "r²SCAN+rVV10", "starting_structure": "a guess, made by putting other elements into a structure that a learned potential had relaxed, and scaling its cell"}, "ground_state": {"method": "r²SCAN+rVV10", "program": "dft", "energy_above_hull_meV_per_atom": 21}, "notes_on_the_results": {"notes": ["By their coarse meshes of k-points, the list's energies can be several meV off.", "The magnetic order is undecided, since the lowest states are too close to rank with confidence. One of them has opposed spins and no net moment, and the values are for another. The pairs that Se bridges at over 140° are Eu–Se–Eu at 6.18 Å (180°).", "No state is clearly lower than this one, of those found from 14 collinear starts. The list's distances and energies, per Eu, are from rougher runs with fewer k-points, on the structure relaxed from parallel spins. With the full k-points, and relaxed only where that promised a gain, the best other state lies 0.1 meV per Eu lower. That is so slight that parallel spins are shown by convention. The list leaves out further states, from +10.6 up."]}}